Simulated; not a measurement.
{"series": "Thermal ALD from Ru(Me-amd)2(CO)2 and Al(N(CH3)2)3 and then H2", "what_changes": "the film or its face", "about": "These values are gathered from the members' own records, and the series may have further members that aren't given here. A pair of members is compared in the methods that have both. The methods disagree on it if two put it in opposite orders, each by more than any stated margin, and it's otherwise too close to tell if one is within that margin. Signs are counted likewise. A percentage is null where the mean size is within the margin. Agreement between methods doesn't show that they're right.", "quantities": [{"quantity": "the lowest temperature at which one dose of the precursor by itself leaves a C atom a nm² in broken ligands, in K", "methods_and_checks": ["Our own mean-field simulations of thermal ALD on one face of the film, every 25 °C from 50 to 650 °C, with rate constants from plane-wave DFT: rev-vdW-DF2's structures and vibrations, and each functional's single points. Doses are 10 Pa of the precursor for 2 s and 100 Pa of each co-reactant for 10 s. optB88-vdW is close kin to rev-vdW-DF2, and RPBE has no dispersion, which can give a molecule a false barrier to landing. The model has only the film's own surface and buries free carbon only where a quantity says so, so it can miss the decomposition that ends a real window. It assumes that by-products never return, so that an uphill cycle can run, that a dose of Si or B limits itself, and that just one layer of a compound film can react in a cycle, and mixes freely. It also assumes that H and a co-reactant's own species don't crowd the precursor's, though in DFT's layers they do. Many windows rest on that, so a note gives rev-vdW-DF2's value with shared crowding where it differs. Each cycle has its own list of steps, whose choice can change a carbon-bearing precursor's growth hundreds of times, and decide whether there is any. A full layer can jam, since a step's products need their whole size in it, which can give a false lack of growth. Growth can be very sensitive to those sizes: making one residue 7% smaller cut one cycle's a hundredfold, and giving fragments that differ only in H their own sizes, in place of one, moved some onsets by over 200 K, in several functionals alike. Growth counts as the film's where it's near its composition, the precursor doesn't go on depositing with its residues, and no one foreign solid stays favoured, with over one atom a nm² of its foreign elements on the face, through all the doses (in unlimited growth, the precursor's) of the last cycle, or of most of the last ones where they swing. One usually is after some dose, so a real film may be impure. Growth doesn't count as self-limited where a longer dose of the precursor, or of a co-reactant with Al or Zn, was found to raise the deposit steeply, to several layers. All four functionals put every checked deposition from a halide, a carbonyl or RuO4 too far uphill, by about half of its enthalpy's mean size, so a lack of growth, or etching, may be false even where they agree. This model missed our pass mark against published processes (70% of each outcome right, and temperatures within 50 K, better than guessing their median and 75% in order). So did an earlier version, whose cases guided its changes. It ran at its own doses, on flat faces, and is fitted to no case, but wasn't built blind to any. Growth counted, self-limited or not, at any temperature that the paper tried, unless one foreign solid stayed favoured. The figures are rev-vdW-DF2's. Its new cases are too few for a pass. Of 6 processes that grew the metal, it grew it in 3, but all of those are just old cases with one more dose. In 6 that grew an oxide or a nitride, it grew no metal, but nothing else either. For 7 precursors, its temperatures of decomposition were a mean 219 K from the published ones (42% of the absolute temperature; +162 K with its sign), or 120 K (23%; +40 K) if their carbon can become graphite, against 85 K for guessing their median. Many of the published ones are only upper bounds, and one is disputed. On the old cases, which are no test of the changes, it grew the metal in 19 of the 24 that did (RPBE in 4, and rev-vdW-DF2 in 2 if every adsorbate crowds every other), and wrongly in 3 of the 11 that didn't. It was off by 78 K (16%; +58 K) in 18 lowest reported temperatures of growth, against 47 K for guessing, and by 267 K (50%; +255 K) in 8 of decomposition, or 126 K (24%; +37 K) with graphite, against 86 K. Temperatures outside 50 to 650 °C count as those ends, and without graphite 9 of the 15 precursors didn't decompose below 650 °C. Most of the processes that grew the metal burn the ligands of Ru, Rh or Ir, and none confirms the model's growth from a chloride, or of a silicide or an aluminide. The model also missed our pass mark on published processes for Co, Cu, Ni, Pt, W and four nitrides, with no silicide or aluminide among them. They were listed beforehand, but the model was then changed after runs on closely related cycles, and a few weren't calculated. In rev-vdW-DF2 it grew the metal in 13 of 15 that did (7 if every adsorbate crowds every other, and 4 in RPBE), though two of those were only a Cu precursor's own decomposition. The count stayed at 13 until more of nitrogen's steps were added, which made it 14, but that came after these results had been seen, so the gain is no test. It grew the metal in just 2 of 12 more that had been set aside as poorer tests. It grew a conducting nitride in 2 of 10 that did, and only from 450 °C. Of 28 that gave an oxide, another nitride or nothing, it wrongly grew the conductor in 11 (4 with that crowding), and nothing in 14. With O₂ or O₃ as the only co-reactant, all 12 processes of Co, Cu, Ni and W really gave oxides, but it gave the metal in 7. It was off by a mean 122 K (23% of the absolute temperature; +89 K with its sign) in 11 lowest reported temperatures of growth, most of all on the nitrides, against 79 K for guessing their median. In 11 temperatures of decomposition, many only bounds and none on Cu or Ni, it was off by 264 K (51%; +264 K), or 135 K (26%; +84 K) with graphite, against 66 K. Those figures count as 650 °C the 2 that didn't grow below that, and the 7 that didn't decompose (1 with graphite)."], "members": [{"member": "RuAl(100)", "note": "None up to 923 K in RPBE. Its outcome depends on steps whose tops weren't found. Any metal from the precursor by itself grows at this compound face's rates, though it would soon cover the face, so such growth may be false. As the precursor lands, a ligand already lets go of much of its hold on the metal, so its binding includes that, and its first barriers aren't those of the whole molecule. Whether a search finds such a form is partly chance, and can make similar precursors' binding differ by over 2 eV. The precursor's carbon has no sink in the model's main runs, so any that stays shuts the face, and limits the growth by assumption. A lack of deposition by the precursor alone, or a window's upper end, is therefore no sign that it's stable. In the other limit, if its carbon can also become graphite with no barrier, which may be too easy, the precursor alone first goes on depositing at 400 °C in rev-vdW-DF2. Only bare C atoms and chains become graphite, so any other fragments can jam the face, and delay that by over 100 K.", "rev-vdW-DF2": 523.0, "r²SCAN+rVV10": 573.0, "optB88-vdW": 548.0}, {"member": "RuAl(110)", "note": "Perhaps lower in rev-vdW-DF2, r²SCAN+rVV10, optB88-vdW and RPBE. As the precursor lands, a ligand already lets go of much of its hold on the metal, so its binding includes that, and its first barriers aren't those of the whole molecule. Whether a search finds such a form is partly chance, and can make similar precursors' binding differ by over 2 eV. The precursor's carbon has no sink in the model's main runs, so any that stays shuts the face, and limits the growth by assumption. A lack of deposition by the precursor alone, or a window's upper end, is therefore no sign that it's stable. In the other limit, if its carbon can also become graphite with no barrier, which may be too easy, the precursor alone first goes on depositing at 200 °C in rev-vdW-DF2. Only bare C atoms and chains become graphite, so any other fragments can jam the face, and delay that by over 100 K.", "rev-vdW-DF2": 323.0, "r²SCAN+rVV10": 323.0, "optB88-vdW": 323.0, "RPBE": 323.0}], "agreement": {"margin": 25.0, "all methods but RPBE": {"on_each_member's_sign": {"agree": 2, "disagree": 0}, "on_each_pair's_order": {"agree": 1, "disagree": 0}}, "all methods": {"on_each_member's_sign": {"agree": 2, "disagree": 0}, "on_each_pair's_order": {"agree": 1, "disagree": 0}}, "r²SCAN+rVV10 against rev-vdW-DF2": {"on_each_member's_sign": {"agree": 2, "disagree": 0}, "on_each_pair's_order": {"agree": 1, "disagree": 0}, "mean_difference": 25.0, "mean_absolute_difference_as_percent_of_the_mean_size": 5.9, "mean_absolute_difference_in_changes_between_members_as_percent_of_their_mean_size": 25.0}, "optB88-vdW against rev-vdW-DF2": {"on_each_member's_sign": {"agree": 2, "disagree": 0}, "on_each_pair's_order": {"agree": 1, "disagree": 0}, "mean_difference": 12.5, "mean_absolute_difference_as_percent_of_the_mean_size": 3.0, "mean_absolute_difference_in_changes_between_members_as_percent_of_their_mean_size": 12.5}}}, {"quantity": "the lowest temperature at which the precursor by itself goes on depositing if its carbon can also become graphite with no barrier, in K", "methods_and_checks": ["Our own mean-field simulations of thermal ALD on one face of the film, every 25 °C from 50 to 650 °C, with rate constants from plane-wave DFT: rev-vdW-DF2's structures and vibrations, and each functional's single points. Doses are 10 Pa of the precursor for 2 s and 100 Pa of each co-reactant for 10 s. optB88-vdW is close kin to rev-vdW-DF2, and RPBE has no dispersion, which can give a molecule a false barrier to landing. The model has only the film's own surface and buries free carbon only where a quantity says so, so it can miss the decomposition that ends a real window. It assumes that by-products never return, so that an uphill cycle can run, that a dose of Si or B limits itself, and that just one layer of a compound film can react in a cycle, and mixes freely. It also assumes that H and a co-reactant's own species don't crowd the precursor's, though in DFT's layers they do. Many windows rest on that, so a note gives rev-vdW-DF2's value with shared crowding where it differs. Each cycle has its own list of steps, whose choice can change a carbon-bearing precursor's growth hundreds of times, and decide whether there is any. A full layer can jam, since a step's products need their whole size in it, which can give a false lack of growth. Growth can be very sensitive to those sizes: making one residue 7% smaller cut one cycle's a hundredfold, and giving fragments that differ only in H their own sizes, in place of one, moved some onsets by over 200 K, in several functionals alike. Growth counts as the film's where it's near its composition, the precursor doesn't go on depositing with its residues, and no one foreign solid stays favoured, with over one atom a nm² of its foreign elements on the face, through all the doses (in unlimited growth, the precursor's) of the last cycle, or of most of the last ones where they swing. One usually is after some dose, so a real film may be impure. Growth doesn't count as self-limited where a longer dose of the precursor, or of a co-reactant with Al or Zn, was found to raise the deposit steeply, to several layers. All four functionals put every checked deposition from a halide, a carbonyl or RuO4 too far uphill, by about half of its enthalpy's mean size, so a lack of growth, or etching, may be false even where they agree. This model missed our pass mark against published processes (70% of each outcome right, and temperatures within 50 K, better than guessing their median and 75% in order). So did an earlier version, whose cases guided its changes. It ran at its own doses, on flat faces, and is fitted to no case, but wasn't built blind to any. Growth counted, self-limited or not, at any temperature that the paper tried, unless one foreign solid stayed favoured. The figures are rev-vdW-DF2's. Its new cases are too few for a pass. Of 6 processes that grew the metal, it grew it in 3, but all of those are just old cases with one more dose. In 6 that grew an oxide or a nitride, it grew no metal, but nothing else either. For 7 precursors, its temperatures of decomposition were a mean 219 K from the published ones (42% of the absolute temperature; +162 K with its sign), or 120 K (23%; +40 K) if their carbon can become graphite, against 85 K for guessing their median. Many of the published ones are only upper bounds, and one is disputed. On the old cases, which are no test of the changes, it grew the metal in 19 of the 24 that did (RPBE in 4, and rev-vdW-DF2 in 2 if every adsorbate crowds every other), and wrongly in 3 of the 11 that didn't. It was off by 78 K (16%; +58 K) in 18 lowest reported temperatures of growth, against 47 K for guessing, and by 267 K (50%; +255 K) in 8 of decomposition, or 126 K (24%; +37 K) with graphite, against 86 K. Temperatures outside 50 to 650 °C count as those ends, and without graphite 9 of the 15 precursors didn't decompose below 650 °C. Most of the processes that grew the metal burn the ligands of Ru, Rh or Ir, and none confirms the model's growth from a chloride, or of a silicide or an aluminide. The model also missed our pass mark on published processes for Co, Cu, Ni, Pt, W and four nitrides, with no silicide or aluminide among them. They were listed beforehand, but the model was then changed after runs on closely related cycles, and a few weren't calculated. In rev-vdW-DF2 it grew the metal in 13 of 15 that did (7 if every adsorbate crowds every other, and 4 in RPBE), though two of those were only a Cu precursor's own decomposition. The count stayed at 13 until more of nitrogen's steps were added, which made it 14, but that came after these results had been seen, so the gain is no test. It grew the metal in just 2 of 12 more that had been set aside as poorer tests. It grew a conducting nitride in 2 of 10 that did, and only from 450 °C. Of 28 that gave an oxide, another nitride or nothing, it wrongly grew the conductor in 11 (4 with that crowding), and nothing in 14. With O₂ or O₃ as the only co-reactant, all 12 processes of Co, Cu, Ni and W really gave oxides, but it gave the metal in 7. It was off by a mean 122 K (23% of the absolute temperature; +89 K with its sign) in 11 lowest reported temperatures of growth, most of all on the nitrides, against 79 K for guessing their median. In 11 temperatures of decomposition, many only bounds and none on Cu or Ni, it was off by 264 K (51%; +264 K), or 135 K (26%; +84 K) with graphite, against 66 K. Those figures count as 650 °C the 2 that didn't grow below that, and the 7 that didn't decompose (1 with graphite)."], "members": [{"member": "RuAl(100)", "note": "No temperature can be given in RPBE. Its outcome depends on steps whose tops weren't found. Any metal from the precursor by itself grows at this compound face's rates, though it would soon cover the face, so such growth may be false. As the precursor lands, a ligand already lets go of much of its hold on the metal, so its binding includes that, and its first barriers aren't those of the whole molecule. Whether a search finds such a form is partly chance, and can make similar precursors' binding differ by over 2 eV. The precursor's carbon has no sink in the model's main runs, so any that stays shuts the face, and limits the growth by assumption. A lack of deposition by the precursor alone, or a window's upper end, is therefore no sign that it's stable. In the other limit, if its carbon can also become graphite with no barrier, which may be too easy, the precursor alone first goes on depositing at 400 °C in rev-vdW-DF2. Only bare C atoms and chains become graphite, so any other fragments can jam the face, and delay that by over 100 K.", "rev-vdW-DF2": 673.0, "r²SCAN+rVV10": 723.0, "optB88-vdW": 698.0}, {"member": "RuAl(110)", "note": "No temperature can be given in RPBE. As the precursor lands, a ligand already lets go of much of its hold on the metal, so its binding includes that, and its first barriers aren't those of the whole molecule. Whether a search finds such a form is partly chance, and can make similar precursors' binding differ by over 2 eV. The precursor's carbon has no sink in the model's main runs, so any that stays shuts the face, and limits the growth by assumption. A lack of deposition by the precursor alone, or a window's upper end, is therefore no sign that it's stable. In the other limit, if its carbon can also become graphite with no barrier, which may be too easy, the precursor alone first goes on depositing at 200 °C in rev-vdW-DF2. Only bare C atoms and chains become graphite, so any other fragments can jam the face, and delay that by over 100 K.", "rev-vdW-DF2": 473.0, "r²SCAN+rVV10": 498.0, "optB88-vdW": 473.0}], "agreement": {"margin": 25.0, "all methods": {"on_each_member's_sign": {"agree": 2, "disagree": 0}, "on_each_pair's_order": {"agree": 1, "disagree": 0}}, "r²SCAN+rVV10 against rev-vdW-DF2": {"on_each_member's_sign": {"agree": 2, "disagree": 0}, "on_each_pair's_order": {"agree": 1, "disagree": 0}, "mean_difference": 37.5, "mean_absolute_difference_as_percent_of_the_mean_size": 6.5, "mean_absolute_difference_in_changes_between_members_as_percent_of_their_mean_size": 12.5}, "optB88-vdW against rev-vdW-DF2": {"on_each_member's_sign": {"agree": 2, "disagree": 0}, "on_each_pair's_order": {"agree": 1, "disagree": 0}, "mean_difference": 12.5, "mean_absolute_difference_as_percent_of_the_mean_size": 2.2, "mean_absolute_difference_in_changes_between_members_as_percent_of_their_mean_size": 12.5}}}, {"quantity": "the width of the film's window of self-limited growth up to 400 °C, in K (25 for each temperature in it)", "methods_and_checks": ["Our own mean-field simulations of thermal ALD on one face of the film, every 25 °C from 50 to 650 °C, with rate constants from plane-wave DFT: rev-vdW-DF2's structures and vibrations, and each functional's single points. Doses are 10 Pa of the precursor for 2 s and 100 Pa of each co-reactant for 10 s. optB88-vdW is close kin to rev-vdW-DF2, and RPBE has no dispersion, which can give a molecule a false barrier to landing. The model has only the film's own surface and buries free carbon only where a quantity says so, so it can miss the decomposition that ends a real window. It assumes that by-products never return, so that an uphill cycle can run, that a dose of Si or B limits itself, and that just one layer of a compound film can react in a cycle, and mixes freely. It also assumes that H and a co-reactant's own species don't crowd the precursor's, though in DFT's layers they do. Many windows rest on that, so a note gives rev-vdW-DF2's value with shared crowding where it differs. Each cycle has its own list of steps, whose choice can change a carbon-bearing precursor's growth hundreds of times, and decide whether there is any. A full layer can jam, since a step's products need their whole size in it, which can give a false lack of growth. Growth can be very sensitive to those sizes: making one residue 7% smaller cut one cycle's a hundredfold, and giving fragments that differ only in H their own sizes, in place of one, moved some onsets by over 200 K, in several functionals alike. Growth counts as the film's where it's near its composition, the precursor doesn't go on depositing with its residues, and no one foreign solid stays favoured, with over one atom a nm² of its foreign elements on the face, through all the doses (in unlimited growth, the precursor's) of the last cycle, or of most of the last ones where they swing. One usually is after some dose, so a real film may be impure. Growth doesn't count as self-limited where a longer dose of the precursor, or of a co-reactant with Al or Zn, was found to raise the deposit steeply, to several layers. All four functionals put every checked deposition from a halide, a carbonyl or RuO4 too far uphill, by about half of its enthalpy's mean size, so a lack of growth, or etching, may be false even where they agree. This model missed our pass mark against published processes (70% of each outcome right, and temperatures within 50 K, better than guessing their median and 75% in order). So did an earlier version, whose cases guided its changes. It ran at its own doses, on flat faces, and is fitted to no case, but wasn't built blind to any. Growth counted, self-limited or not, at any temperature that the paper tried, unless one foreign solid stayed favoured. The figures are rev-vdW-DF2's. Its new cases are too few for a pass. Of 6 processes that grew the metal, it grew it in 3, but all of those are just old cases with one more dose. In 6 that grew an oxide or a nitride, it grew no metal, but nothing else either. For 7 precursors, its temperatures of decomposition were a mean 219 K from the published ones (42% of the absolute temperature; +162 K with its sign), or 120 K (23%; +40 K) if their carbon can become graphite, against 85 K for guessing their median. Many of the published ones are only upper bounds, and one is disputed. On the old cases, which are no test of the changes, it grew the metal in 19 of the 24 that did (RPBE in 4, and rev-vdW-DF2 in 2 if every adsorbate crowds every other), and wrongly in 3 of the 11 that didn't. It was off by 78 K (16%; +58 K) in 18 lowest reported temperatures of growth, against 47 K for guessing, and by 267 K (50%; +255 K) in 8 of decomposition, or 126 K (24%; +37 K) with graphite, against 86 K. Temperatures outside 50 to 650 °C count as those ends, and without graphite 9 of the 15 precursors didn't decompose below 650 °C. Most of the processes that grew the metal burn the ligands of Ru, Rh or Ir, and none confirms the model's growth from a chloride, or of a silicide or an aluminide. The model also missed our pass mark on published processes for Co, Cu, Ni, Pt, W and four nitrides, with no silicide or aluminide among them. They were listed beforehand, but the model was then changed after runs on closely related cycles, and a few weren't calculated. In rev-vdW-DF2 it grew the metal in 13 of 15 that did (7 if every adsorbate crowds every other, and 4 in RPBE), though two of those were only a Cu precursor's own decomposition. The count stayed at 13 until more of nitrogen's steps were added, which made it 14, but that came after these results had been seen, so the gain is no test. It grew the metal in just 2 of 12 more that had been set aside as poorer tests. It grew a conducting nitride in 2 of 10 that did, and only from 450 °C. Of 28 that gave an oxide, another nitride or nothing, it wrongly grew the conductor in 11 (4 with that crowding), and nothing in 14. With O₂ or O₃ as the only co-reactant, all 12 processes of Co, Cu, Ni and W really gave oxides, but it gave the metal in 7. It was off by a mean 122 K (23% of the absolute temperature; +89 K with its sign) in 11 lowest reported temperatures of growth, most of all on the nitrides, against 79 K for guessing their median. In 11 temperatures of decomposition, many only bounds and none on Cu or Ni, it was off by 264 K (51%; +264 K), or 135 K (26%; +84 K) with graphite, against 66 K. Those figures count as 650 °C the 2 that didn't grow below that, and the 7 that didn't decompose (1 with graphite)."], "members": [{"member": "RuAl(100)", "note": "Its outcome depends on steps whose tops weren't found. Any metal from the precursor by itself grows at this compound face's rates, though it would soon cover the face, so such growth may be false. As the precursor lands, a ligand already lets go of much of its hold on the metal, so its binding includes that, and its first barriers aren't those of the whole molecule. Whether a search finds such a form is partly chance, and can make similar precursors' binding differ by over 2 eV. The precursor's carbon has no sink in the model's main runs, so any that stays shuts the face, and limits the growth by assumption. A lack of deposition by the precursor alone, or a window's upper end, is therefore no sign that it's stable. In the other limit, if its carbon can also become graphite with no barrier, which may be too easy, the precursor alone first goes on depositing at 400 °C in rev-vdW-DF2. Only bare C atoms and chains become graphite, so any other fragments can jam the face, and delay that by over 100 K.", "rev-vdW-DF2": 0.0, "r²SCAN+rVV10": 0.0, "optB88-vdW": 0.0, "RPBE": 0.0}, {"member": "RuAl(110)", "note": "As the precursor lands, a ligand already lets go of much of its hold on the metal, so its binding includes that, and its first barriers aren't those of the whole molecule. Whether a search finds such a form is partly chance, and can make similar precursors' binding differ by over 2 eV. The precursor's carbon has no sink in the model's main runs, so any that stays shuts the face, and limits the growth by assumption. A lack of deposition by the precursor alone, or a window's upper end, is therefore no sign that it's stable. In the other limit, if its carbon can also become graphite with no barrier, which may be too easy, the precursor alone first goes on depositing at 200 °C in rev-vdW-DF2. Only bare C atoms and chains become graphite, so any other fragments can jam the face, and delay that by over 100 K.", "rev-vdW-DF2": 0.0, "r²SCAN+rVV10": 0.0, "optB88-vdW": 0.0, "RPBE": 0.0}], "agreement": {"margin": 25.0, "all methods but RPBE": {"on_each_member's_sign": {"agree": 0, "disagree": 0, "too_close_to_tell": 2}, "on_each_pair's_order": {"agree": 0, "disagree": 0, "too_close_to_tell": 1}}, "all methods": {"on_each_member's_sign": {"agree": 0, "disagree": 0, "too_close_to_tell": 2}, "on_each_pair's_order": {"agree": 0, "disagree": 0, "too_close_to_tell": 1}}, "r²SCAN+rVV10 against rev-vdW-DF2": {"on_each_member's_sign": {"agree": 0, "disagree": 0, "too_close_to_tell": 2}, "on_each_pair's_order": {"agree": 0, "disagree": 0, "too_close_to_tell": 1}, "mean_difference": 0.0, "mean_absolute_difference_as_percent_of_the_mean_size": null, "mean_absolute_difference_in_changes_between_members_as_percent_of_their_mean_size": null}, "optB88-vdW against rev-vdW-DF2": {"on_each_member's_sign": {"agree": 0, "disagree": 0, "too_close_to_tell": 2}, "on_each_pair's_order": {"agree": 0, "disagree": 0, "too_close_to_tell": 1}, "mean_difference": 0.0, "mean_absolute_difference_as_percent_of_the_mean_size": null, "mean_absolute_difference_in_changes_between_members_as_percent_of_their_mean_size": null}, "RPBE against rev-vdW-DF2": {"on_each_member's_sign": {"agree": 0, "disagree": 0, "too_close_to_tell": 2}, "on_each_pair's_order": {"agree": 0, "disagree": 0, "too_close_to_tell": 1}, "mean_difference": 0.0, "mean_absolute_difference_as_percent_of_the_mean_size": null, "mean_absolute_difference_in_changes_between_members_as_percent_of_their_mean_size": null}}}]}